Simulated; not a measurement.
{"property": "ideal shear strength", "host": "RuSi", "host_structure": "B2", "load": "shear on (1 2 3) along [-1 -1 1]", "series": ["Ideal strengths of B2 RuSi", "The ideal strength of B2 crystals in shear on (1 2 3) along [-1 -1 1]"], "definition": "The crystal's (1 2 3) planes, whose normal is z, are sheared evenly towards [-1 -1 1], which is x, with its atoms and the other five stresses relaxed. The ideal strength is the first peak of the true stress against the engineering strain, along a path that keeps the cell's periodicity and the symmetry that the load leaves. It is an upper bound for a crystal with no defects, and real ones usually fail far below it.", "method": "r²SCAN, PBEsol and RPBE each relaxed the crystal and followed its own path, in VASP 6.6.1 (a patched build), in a cell of 2 atoms with 6,750 k-points and Methfessel–Paxton smearing of 0.2 eV. All values are from plane waves to 600 eV and the PAW datasets Ru_sv_GW and Si. Stresses were corrected for the basis's Pulay stress. An optimiser of ours relaxed whatever the load's symmetry leaves free, until what was left should change the stress by about 1% or 0.02 GPa, though a point, even the peak, can be some 6% high where the crystal is about to give way. The highest point was then nudged, within that symmetry, and relaxed again more tightly. A fall of under 2% or 0.12 GPa isn't counted as a peak. The peak is the highest calculated point, so its strain can be off by half a step, and its stress can be about 2% low. The runs had no spin, and at the highest stress a start from parallel moments found no lower state. r²SCAN's path was tested near its highest stress, and further back if it was unstable there. The test took the phonons by finite displacements (Phonopy), at the 16 wavevectors of a supercell of 32 atoms with 160 k-points, and long waves in every direction from the elastic constants under that stress. It misses instabilities at other wavevectors, and any that has healed by that strain. Wavevectors are in the conventional cell's reciprocal vectors. A long wave's stiffness isn't given where a phonon at Γ is imaginary. There is no spin–orbit coupling, zero-point motion or temperature.", "known_errors": "On the cases calculated so far, the main method missed its check against published measurements, most of them taken from abstracts or at second hand: a crystal's lowest limit in shear differed from the stress at an indenter's first pop-in by 38% (1.9 GPa) at the median of 22 crystals, and was the higher in 12, and the order was right in 83% of the pairs whose measurements differ by over 30%. In a sample of cases, a finer k-mesh with less smearing moved most peaks by under 1%, but several metals' by up to 7%. Where a curve pauses, the mesh can also decide whether that pause counts as the first peak, and so change the value severalfold. Single points in a second code, our DFT code, on the same structures gave most peak stresses within 2%, and all over 1 GPa within 6%. A metal's first slope is less certain than its peak. ", "peak_stress_GPa": {"r2SCAN": 19.0, "PBEsol": 18.5, "RPBE": 16.5}, "agreement": "The methods span 2.5 GPa, or 14% of their mean size.", "strain_at_the_peak_percent": {"r2SCAN": 21.0, "PBEsol": 19.2, "RPBE": 21.0}, "how_the_path_ends": {"r2SCAN, PBEsol and RPBE": "The stress passes through a smooth peak."}, "earlier_instability": "In r²SCAN the path becomes unstable at about 14.9% strain and 17.9 GPa, which is 94% of its highest stress, by a soft phonon at q = (0.5, 0.5, 0). Beyond that the crystal would leave this path. It may fail there, or turn into a less symmetric form that carries more, which wasn't followed.", "peak_stress_over_modulus_under_this_load_r2SCAN": 0.148, "unstrained_crystal": {"space_group": "Pm-3m (221)", "conventional_cell_to_which_the_indices_refer": {"r2SCAN": {"a_ang": 2.913}, "PBEsol": {"a_ang": 2.911}, "RPBE": {"a_ang": 2.948}}, "modulus_under_this_load_from_the_elastic_constants_r2SCAN_GPa": 128, "the_same_from_a_parabola_through_the_path's_first_three_points_r2SCAN_GPa": 123, "structure_r2SCAN": {"cell_ang": [[-1.682, 2.248, 0.779], [-1.682, -1.798, 1.557], [1.682, 0.45, 2.336]], "atoms_ang": ["Ru 0.000 0.000 0.000", "Si -0.841 0.450 2.336"]}}, "path_r2SCAN": {"columns": ["strain_percent", "stress_GPa", "energy_meV_per_atom", "volume_change_percent", "strain_along_z_percent", "the_Ru–Ru_bond_that_stretches_most_ang"], "rows": ["0.0 | 0.0 | 0.0 | 0.0 | 0.0 | 2.913", "1.4 | 1.79 | 1.0 | 0.0 | -0.3 | 2.926", "3.5 | 4.7 | 6.2 | 0.1 | -0.6 | 2.948", "7.0 | 9.97 | 26.2 | 0.4 | -0.7 | 2.991", "10.5 | 14.7 | 60.4 | 0.9 | -0.5 | 3.042", "14.0 | 17.5 | 105.3 | 1.4 | 0.1 | 3.099", "17.5 | 19.0 | 156.6 | 1.9 | 1.0 | 3.16", "21.0 | 19.0 | 209.9 | 2.4 | 1.9 | 3.223", "24.5 | 18.6 | 261.8 | 2.9 | 2.7 | 3.288"]}, "tests_of_stability_r2SCAN": {"columns": ["strain_percent", "lowest_phonon", "stiffness_of_the_softest_long_wave_GPa"], "rows": ["10.5 | 2.67 THz at q = (0.5, 0.5, 0) | 69.6", "14.0 | 1.31 THz at q = (0.5, 0.5, 0) | 49.0", "17.5 | 2.20i THz at q = (0.5, 0.5, 0) | –"]}, "path_PBEsol_strain_percent_and_stress_GPa": "0.0 0.0; 1.4 1.8; 3.5 4.71; 7.0 9.89; 10.5 14.4; 14.0 17.1; 17.5 18.4; 19.2 18.5; 21.0 18.4; 24.5 17.7", "path_RPBE_strain_percent_and_stress_GPa": "0.0 0.0; 1.4 1.58; 3.5 4.09; 7.0 8.6; 10.5 12.7; 14.0 15.2; 17.5 16.5; 21.0 16.5; 24.5 16.0", "at_the_highest_stress_r2SCAN": {"space_group": "P-1 (2)", "stresses_xx_yy_zz_yz_xz_xy_GPa_tension_positive": [-0.01, 0.0, 0.0, 0.0, 19.0, -0.01], "bonds_in_the_cell_with_their_lengths_unstrained_and_here_ang": ["1 Ru–Ru: 2.91 to 3.22", "1 Si–Si: 2.91 to 3.22", "2 Ru–Si: 2.52 to 2.73", "2 Ru–Si: 2.52 to 2.60", "2 Ru–Si: 2.52 to 2.48", "1 Ru–Ru: 2.91 to 2.83", "1 Si–Si: 2.91 to 2.83", "2 Ru–Si: 2.52 to 2.43", "1 Ru–Ru: 2.91 to 2.80", "1 Si–Si: 2.91 to 2.80"], "structure": {"cell_ang": [[-1.492, 2.272, 0.793], [-1.32, -1.896, 1.587], [2.141, 0.377, 2.38]], "atoms_ang": ["Ru 0.000 0.000 0.000", "Si -0.336 0.377 2.380"]}}, "run_times": ["r²SCAN relaxation of the crystal, in VASP (2 atoms): 210 s on 16 vCPUs (AMD EPYC).", "r²SCAN relaxations along the path, in VASP, 2 runs (2 atoms): 1,594 to 1,672 s each on 16 vCPUs (AMD EPYC).", "r²SCAN single point at the peak, and a trial of moments, in VASP (2 atoms): 767 s on 16 vCPUs (Intel Xeon).", "r²SCAN phonons and stiffness of the unstrained crystal, in VASP (32 atoms): 1,200 s on 32 vCPUs (AMD EPYC).", "r²SCAN phonons and stiffness of the strained crystal, in VASP, 3 runs (32 atoms): 7,946 to 11,129 s each on 32 vCPUs (AMD EPYC, Intel Xeon).", "PBEsol relaxation of the crystal, in VASP (2 atoms): 18 s on 16 vCPUs (AMD EPYC).", "PBEsol relaxations along the path, in VASP, 2 runs (2 atoms): 447 to 1,425 s each on 16 vCPUs (AMD EPYC).", "RPBE relaxation of the crystal, in VASP (2 atoms): 32 s on 16 vCPUs (AMD EPYC).", "RPBE relaxations along the path, in VASP, 2 runs (2 atoms): 369 to 1,296 s each on 16 vCPUs (AMD EPYC)."]}